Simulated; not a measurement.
{"property": "nucleation of a metal on a surface: a small cluster, flat against heaped", "metal": "Ru", "atoms": 2, "substrate": "Ti(0001)", "series": ["Ru clusters on Ti(0001), by the number of atoms", "Clusters of 2 atoms on Ti(0001), by the metal", "Clusters of 2 Ru atoms, by the substrate"], "slab": "The slab was cut from the bulk crystal, and its lowest 32 atoms are held. Its cell has 64 atoms.", "method": "Plane-wave PAW DFT, with a dipole correction, a 3×3 k-mesh and 0.15 eV of Gaussian smearing, from which the energies are extrapolated to none. PBEsol (cutoff 420 eV) chose the structures. r²SCAN+rVV10 (450 eV) and RPBE (420 eV) relaxed those again wherever they give a value, with no wider search. Each of these has its own lattice constant, with r²SCAN+rVV10's c/a. In the DFT code each final energy had a search for lower electronic states with collinear spins, which doesn't try every magnetic order. There is no spin–orbit, zero-point or thermal term, and no vibrations were calculated. The free atom is in each method's lowest state, which needn't be the real atom's.", "search": "The learned potentials PET-MAD-S v1.6.0 and PET-OMat-S v1.0.0 (with D3) relaxed 200 random, grown and altered starts, and any that split or came within 4.3 Å of its periodic image was dropped. PBEsol at 420 eV on a 2×2 k-mesh shifted off Γ began to relax 6 of their low structures, and went on with 3, of which 1 had the full settings. A potential also chose some of the relaxations' steps, but every structure here ends on DFT's own forces (at most 0.06 eV/Å, or 0.08 in the other relaxed methods).", "definitions": "A cluster is heaped if an atom sits on top of others, or stands over 1.2 Å above one and clearly further from the slab, so an upright one counts. Any other is called flat, and can be tilted, puckered or even three-dimensional. Either may be a saddle. One under which a bond of the slab has parted counts apart, as reacted. Reactions, alloying and defects weren't searched for. But for their difference, the energies are of the lower of flat and heaped, and a positive binding is a gain.", "known_errors": "This method missed our own marks against measurements. In r²SCAN+rVV10, dimers' binding on metals had a median error of 47% (0.09 eV; always guessing the measured median gives 34%), too strong in 6 of 14, with the right sign in 10 of 11 changes over 0.1 eV. Lone atoms' binding, nearly all on metals, had a median error of 26% (0.53 eV; always guessing the measured median gives 15%), too strong in 21 of 26, with the right sign in 48 of 62 changes over 0.1 eV. Whether the flat cluster of six is the lower gave the observed wetting in 50 of 59 pairs, and wrongly said 'wets' in 9 and 'does not wet' in 0, while guessing that metals alone are wetted gets 50. No nitride, silica or passivated face was among these. A search of twice the effort from another seed, on 25 random pairs of this sort, ended over 0.1 eV lower for 8 of 129 structures and as much higher for 1 (by at most 1.2 eV, or 11% of that one's binding against free atoms). It found 6 forms that the first hadn't, and missed 3. With a denser mesh (and a metal one layer thicker) or a wider sheet, the binding per atom of 12 clusters of four against free atoms moved by at most 0.09 eV (2%). Heaped less flat moved by at most 0.11 eV (10% of its mean size), but for one case whose new search missed the lowest heap, by 2.0 eV.", "doubts": ["Some of these results are doubtful; see the notes after them."], "energies_eV": {"binding per atom, against lone adatoms": {"PBEsol": -0.08, "r²SCAN+rVV10": 0.11, "RPBE": -0.07}, "binding of the last atom, against a lone adatom": {"PBEsol": -0.15, "r²SCAN+rVV10": 0.21, "RPBE": -0.13}, "energy per atom over the bulk metal": {"PBEsol": -0.12, "r²SCAN+rVV10": 0.11, "RPBE": -0.33}, "binding per atom, against free atoms": {"PBEsol": 7.89, "r²SCAN+rVV10": 6.56, "RPBE": 6.3}}, "agreement_on_the_sign": {"binding per atom, against lone adatoms": "the methods disagree"}, "forms_not_found": {"heaped": "Of the heaped structures that PBEsol followed, 2 became flat."}, "structures_in_PBEsol": {"surface_cell_ang": [[11.6, 0.0], [5.8, 10.05]], "flat": {"shape": "a line", "raised_atoms": 0, "distances_between_neighbours_ang": [2.9], "each_atom's_nearest_in_the_slab_ang": ["Ti 2.25, Ti 2.38, Ti 2.39", "Ti 2.27, Ti 2.31, Ti 2.52"], "heights_over_the_clean_slab's_highest_atom_but_H_ang": [1.55, 1.58], "largest_move_of_a_slab_atom_but_H_ang": 0.3, "atoms'_Hirshfeld_moments_muB": [0.0, 0.0], "moment_of_the_cell_muB": 12.0, "work_function_eV": 4.39, "binding_within_the_cluster_lifted_off_and_frozen_eV": 2.12, "binding_of_that_frozen_cluster_to_the_slab_eV": 13.66, "distance_to_its_periodic_image_ang": 8.9, "atoms_from_its_middle_ang": ["Ru -0.31 1.41 -0.02", "Ru 0.31 -1.41 0.02"], "nearest_slab_atoms_ang": ["Ti 0.86 2.25 -1.75", "Ti 0.84 -2.78 -1.72", "Ti -0.68 -0.23 -1.71", "Ti -2.00 2.24 -1.48", "Ti 2.09 -0.26 -1.35", "Ti -1.90 -2.72 -1.37"]}}, "lone_adatom": {"binding_against_the_free_atom_eV": {"PBEsol": 7.96, "r²SCAN+rVV10": 6.46, "RPBE": 6.37}, "in_PBEsol": {"each_atom's_nearest_in_the_slab_ang": ["Ti 2.32, Ti 2.32, Ti 2.32"], "heights_over_the_clean_slab's_highest_atom_but_H_ang": [1.54], "largest_move_of_a_slab_atom_but_H_ang": 0.17, "atoms'_Hirshfeld_moments_muB": [0.0], "moment_of_the_cell_muB": 13.4, "work_function_eV": 4.41}}, "free_atom's_unpaired_electrons": {"PBEsol": 4.0, "r²SCAN+rVV10": 4.0, "RPBE": 4.0}, "bulk_metal_cohesive_energy_eV": {"PBEsol": 7.77, "r²SCAN+rVV10": 6.67, "RPBE": 5.98}, "clean_slab_in_PBEsol": {"work_function_eV": 4.47}, "notes_on_the_results": {"doubts": ["Under the lone adatom, the slab's own moment changed by -4 μB in PBEsol.", "Under the flat cluster, the slab's own moment changed by -5 μB in PBEsol.", "The program questioned the state or energy of the lone adatom in PBEsol (unconfirmed_state), the flat cluster in PBEsol (unconfirmed_state) and the clean slab in PBEsol (unconfirmed_state).", "The clean slab is magnetic in PBEsol, r²SCAN+rVV10 and RPBE, which may be an artefact, and the energies there include whatever of that magnetism the metal quenches."]}, "run_times": ["search for a cluster's structures on the learned potential PET-MAD-S v1.6.0, 2 runs (65 to 66 atoms): 164 to 362 s each on 8 vCPUs (AMD EPYC).", "search for a cluster's structures on the learned potential PET-OMat-S v1.0.0, 2 runs (65 to 66 atoms): 118 to 278 s each on 8 vCPUs (AMD EPYC, Intel Xeon).", "PBEsol points of a first look at a cluster (first steps chosen on PET-MAD-S v1.6.0, corrected to them), in the DFT code, 2 runs (65 to 66 atoms): 393 to 434 s each on 8 vCPUs (AMD EPYC).", "PBEsol points of a first look at a cluster (first steps chosen on PET-OMat-S v1.0.0, corrected to them), in the DFT code, 6 runs (65 to 66 atoms): 275 to 1,242 s each on 8 vCPUs (AMD EPYC).", "PBEsol points that relax a cluster (first steps chosen on PET-OMat-S v1.0.0, corrected to them), in the DFT code, 3 runs (66 atoms): 283 to 1,915 s each on 8 vCPUs (AMD EPYC, Intel Xeon).", "PBEsol points that relax a cluster, with the search for lower states (first steps chosen on PET-OMat-S v1.0.0, corrected to them), in the DFT code, 2 runs (65 to 66 atoms): 2,316 to 2,384 s each on 16 vCPUs (AMD EPYC, Intel Xeon).", "r²SCAN+rVV10 points that relax a cluster, with the search for lower states (first steps chosen on PET-OMat-S v1.0.0, corrected to them), in the DFT code, 2 runs (65 to 66 atoms): 812 to 823 s each on 16 vCPUs (AMD EPYC, Intel Xeon).", "RPBE points that relax a cluster, with the search for lower states (first steps chosen on PET-OMat-S v1.0.0, corrected to them), in the DFT code, 2 runs (65 to 66 atoms): 471 to 666 s each on 16 vCPUs (AMD EPYC).", "PBEsol single points of a cluster lifted off its slab, with the search for lower states, in the DFT code (2 atoms): 107 s on 8 vCPUs (Intel Xeon).", "r²SCAN+rVV10 relaxation of a bulk metal in the DFT code, 2 runs (2 atoms): 12 s each on 8 vCPUs (AMD EPYC).", "r²SCAN+rVV10 relaxation of a clean slab (64 atoms): 1,666 s on 16 vCPUs (AMD EPYC).", "PBEsol relaxation of a bulk metal in the DFT code, 2 runs (2 atoms): 8 to 9 s each on 8 vCPUs (AMD EPYC).", "PBEsol relaxation of a clean slab, 2 runs (64 atoms): 190 to 1,103 s each on 16 vCPUs (AMD EPYC).", "test of whether clusters break a slab's bonds, on the learned potential PET-MAD-S v1.6.0 (68 atoms): 120 s on 4 vCPUs (Intel Xeon).", "test of whether clusters break a slab's bonds, on the learned potential PET-OMat-S v1.0.0 (68 atoms): 104 s on 4 vCPUs (Intel Xeon).", "RPBE relaxation of a bulk metal in the DFT code, 2 runs (2 atoms): 8 to 9 s each on 8 vCPUs (AMD EPYC).", "RPBE relaxation of a clean slab, 2 runs (64 atoms): 91 to 288 s each on 16 vCPUs (AMD EPYC).", "PBEsol single point of a clean slab, with the search for lower states, in the DFT code (64 atoms): 1,028 s on 16 vCPUs (AMD EPYC).", "PBEsol states of a free atom in the DFT code (1 atoms): 14 s on 8 vCPUs (AMD EPYC).", "r²SCAN+rVV10 single point of a clean slab, with the search for lower states, in the DFT code (64 atoms): 422 s on 16 vCPUs (AMD EPYC).", "r²SCAN+rVV10 states of a free atom in the DFT code (1 atoms): 40 s on 8 vCPUs (AMD EPYC).", "RPBE single point of a clean slab, with the search for lower states, in the DFT code (64 atoms): 314 s on 16 vCPUs (AMD EPYC).", "RPBE states of a free atom in the DFT code (1 atoms): 16 s on 8 vCPUs (AMD EPYC)."]}